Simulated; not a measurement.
{"title": "Diffusion of Mg through hexagonal VN, as an interstitial", "series": ["Guests in hexagonal VN, between the sites", "Mg in conducting nitrides, between the sites"], "method": "Plane-wave PAW DFT in our DFT code, in a neutral periodic cell of the ideal crystal, of fixed size, at 0 K, with no zero-point energy or spin–orbit coupling. The learned potential PET-OMat-S 1.0 proposed starting structures, and gives none of the values. r²SCAN relaxed them with quicker settings: a 2×2×2 k-mesh, a smearing of 0.2 eV, coarser grids, larger cores for a host's late metals, and plane waves that fade out around 390 eV. r²SCAN's energies are single points at those structures, on a 6×6×6 mesh (interpolated from a coarser one) with that cutoff at 510 eV and a search for lower electronic and magnetic states, and are extrapolated from a smearing of 0.1 eV to none. PBEsol, RPBE and optB86b-vdW gave single points on the coarse mesh, with spin only where r²SCAN has moments and with those structures stretched to each one's own lattice, and take r²SCAN's correction for the mesh.", "search": "The potential found 8 forms and tried 47 paths between them. r²SCAN then made 15 relaxations, screened the saddles that could matter by single points, and made 7 climbing-image elastic bands, from bent starts. No saddle's vibrations were calculated. The search lets the guest push out a host atom that stays near, but adds no other defect to the ideal crystal. This is diffusion through the perfect lattice, while in a real film grain boundaries are often much faster.", "definitions": "The migration barrier is the highest saddle of the lowest path found on which the guest can travel without end, over the defect's lowest form. The highest saddle over the guest's own element is the solution energy plus the barrier. The guest comes from hexagonal close-packed Mg. A relaxation volume is by how much the defect would swell the crystal at a fixed shape (which the bulk modulus also assumes), and directions are on the conventional cell's three axes.", "known_errors": "Interstitials' barriers in compounds haven't been checked against measurements. In tests, a final mesh 1.6 times as dense moved 9 barriers by 0.01 eV on average (0.4% of their size, and 0.03 eV at most), and 21 vacancies' formation energies by 0.03 eV on average (1.4% of their size, and 0.13 eV at most). Cells of twice the size moved 14 barriers by 0.09 eV on average (3.0% of their size, and 0.39 eV at most), and 12 vacancies' formation energies by 0.07 eV on average (2.3% of their size, and 0.29 eV at most). VASP in our DFT code's place moved 7 barriers by 0.01 eV on average (0.3% of their size, and 0.02 eV at most), and 4 vacancies' formation energies by 0.01 eV on average (0.3% of their size, and 0.02 eV at most). The search can miss a lower path or form. Of 53 routes that a test searched again, twice as hard and with other potentials, 4 ended with a saddle or a resting form over 0.1 eV lower, and 2 with one that much higher, by up to 23% of the barrier. ", "host": {"name": "hexagonal VN", "structure": "WC type", "space_group": "P-6m2 (187)", "r²SCAN lattice constants, Å": [2.728, 2.728, 2.633], "r²SCAN bulk modulus, GPa": 359, "supercell": "128 sites, at least 10.53 Å from their images", "formation energy, eV per atom": {"r²SCAN": -1.35, "PBEsol": -1.38, "RPBE": -0.97, "optB86b-vdW": -1.37}, "r²SCAN mean Bader charges, e": {"V": 1.49, "N": -1.49}, "r²SCAN chemical potentials, in eV from the pure elements'": {"V-rich": {"V": 0.0, "N": -2.71}, "N-rich": {"V": -2.71, "N": 0.0}}}, "values": {"migration barrier, eV": {"r²SCAN": 1.38, "PBEsol": 1.58, "RPBE": 1.34, "optB86b-vdW": 1.48}, "solution energy, eV": {"r²SCAN": 10.26, "PBEsol": 10.43, "RPBE": 10.01, "optB86b-vdW": 10.06}, "highest saddle over the guest's own element, eV": {"r²SCAN": 11.63, "PBEsol": 12.02, "RPBE": 11.35, "optB86b-vdW": 11.54}, "directions": "That barrier is for travel along [0 0 1] or any equivalent.", "migration barrier in all three dimensions, eV": {"r²SCAN": 1.41, "PBEsol": 1.71, "RPBE": 1.43, "optB86b-vdW": 1.57}, "agreement": "r²SCAN, PBEsol, RPBE and optB86b-vdW put the migration barrier from 1.34 to 1.58 eV, a spread of 17% of r²SCAN's value."}, "rates": {"about": "Each is log₁₀ of a rate in s⁻¹, as ν exp(−E/kT) with that functional's energy. ν is 6.4 THz, the frequency in a sine-shaped well of the limiting hop's r²SCAN height, length and mass. That leaves out the entropy and the number of equivalent hops, which can add two or more decades, and an error of 0.1 eV is 0.75 decades at 400 °C.", "one interstitial's passages over the highest saddle": {"100 °C": {"r²SCAN": -5.8, "PBEsol": -8.6, "RPBE": -5.3, "optB86b-vdW": -7.2}, "400 °C": {"r²SCAN": 2.5, "PBEsol": 1.0, "RPBE": 2.8, "optB86b-vdW": 1.7}, "800 °C": {"r²SCAN": 6.3, "PBEsol": 5.4, "RPBE": 6.5, "optB86b-vdW": 5.9}}}, "the lowest form, in r²SCAN": {"form": "The guest lies off the sites, 1.57 Å from the nearest.", "guest's nearest atoms' distances, Å": {"N": [1.78, 1.78, 1.78], "V": [2.21, 2.21, 2.21, 2.21, 2.21, 2.21]}, "guest's moment, μB": 0.0, "relaxation volume, Å³": 15.7, "atoms around the guest (x y z from it, Å)": "N -1.54 0.89 0.00; N 0.00 -1.78 0.00; N 1.54 0.89 0.00; V 0.00 1.71 1.40; V -1.48 -0.85 1.40; V 1.48 -0.85 1.40; V -1.48 -0.85 -1.40; V 0.00 1.71 -1.40; V 1.48 -0.85 -1.40; N -1.38 0.80 2.65; N 0.00 -1.60 2.65; N 1.38 0.80 2.65; N -1.38 0.80 -2.65; N 0.00 -1.60 -2.65; N 1.38 0.80 -2.65; N -2.76 -1.59 0.00; N 0.00 3.18 0.00; N 2.76 -1.59 0.00; V -2.77 1.60 1.33; V -2.77 1.60 -1.34; V 0.00 -3.20 1.33; V 2.77 1.60 1.33"}, "the highest saddle, in r²SCAN": {"on a hop in which": "the guest moves 2.63 Å", "guest's nearest atoms' distances, Å": {"N": [1.82, 1.95, 2.07, 2.14], "V": [2.05, 2.05, 2.18]}, "guest's Bader charge, e": 1.6, "guest's Bader volume, Å³": 3.7, "guest's moment, μB": 0.0, "relaxation volume, Å³": 17.9, "atoms around the guest (x y z from it, Å)": "N 1.15 0.89 -1.09; N -0.34 -1.68 -0.92; V 1.28 -1.51 0.53; V -0.55 1.92 0.49; N -1.71 0.76 -0.88; N 0.99 0.80 1.72; V -1.93 -0.90 0.47; N -0.37 -1.62 1.74; N -1.74 0.76 1.75; V 1.06 -0.83 -2.23; V -0.33 1.58 -2.23; V 2.37 1.54 0.40; V -1.71 -0.84 -2.21; N 2.46 -1.66 -0.96; V 1.02 -0.82 3.05; V -0.38 -3.27 0.42; N -0.34 3.19 -0.94; V -0.35 1.56 3.06; V -3.11 1.55 0.43"}, "path": {"about": "Energies here are r²SCAN's with the quicker settings, over form A, which is the lowest with the final ones. These hops can be repeated without end, and each round advances the guest by 2.63 Å along [0 0 1] on average.", "forms": {"A": {"energy, eV": 0.0, "form": "The guest lies off the sites, 1.57 Å from the nearest."}}, "hops": [{"from": "A", "to": "A", "in which": "the guest moves 2.63 Å", "top, eV": 1.41}]}, "run_times": ["r²SCAN relaxation of the perfect supercell, in our DFT code (128 atoms): 50 s on 16 vCPUs (AMD EPYC).", "r²SCAN single points at the full cutoff, on the fine mesh with a search for lower electronic states, and on the coarse mesh, in our DFT code (128 atoms): 379 s on 32 vCPUs (AMD EPYC).", "single points in PBEsol, RPBE, optB86b-vdW, in our DFT code (128 atoms): 97 s on 8 vCPUs (AMD EPYC).", "relaxations of a reference crystal or molecule in each functional, in our DFT code, 8 runs (1 to 2 atoms): 6 to 26 s each on 8 vCPUs (AMD EPYC).", "a search for forms and paths with the learned potential PET-OMat-S 1.0, which only proposes structures (129 atoms): 2,699 s on 8 vCPUs (AMD EPYC).", "a stretch of the search for the lowest path, which is many r²SCAN relaxations and elastic bands, in our DFT code (129 atoms): 190 s on one H100.", "r²SCAN single points at the full cutoff, on the fine mesh with a search for lower electronic states, and on the coarse mesh, in our DFT code, 3 runs (129 atoms): 33 to 136 s each on one H100.", "single points in PBEsol, RPBE, optB86b-vdW, in our DFT code (129 atoms): 52 s on one H100."]}